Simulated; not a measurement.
{"material": "amorphous Ge₂₃Sb₁₁Te₆₆", "family": "chalcogenide glasses", "design": {"Ge": 23, "As": 0, "Sb": 11, "Si": 0, "Ga": 0, "chalcogens": {"Te": 100}}, "nominal_atomic_percent": {"Ge": 23, "Sb": 11, "Te": 66.0}, "method": "One small cell of this glass, which a learned potential quenched from the melt. r²SCAN-D3 in the DFT code relaxed the atoms without spin, in a cell whose volume the potential had set, and HSE06 was run on the result. A gap lies between a cell's highest filled and lowest empty levels at Γ. The gap without tail states leaves about four orbitals per hundred atoms out of each band. The formation energy is from the elements' crystals, with no correction. The quench is many orders of magnitude faster than any real melt's, and the glass has no hydrogen or pores, so a deposited film may be denser or lighter. This composition may crystallise or unmix when it is really melted. In tests r²SCAN-D3 lowered the potential's resting cells by 20 to 75 meV/atom, so the potential's structures are approximate.", "check_against_measurements": "None of these values has been checked against measurements.", "atoms_in_the_cell": {"Ge": 18, "Sb": 8, "Te": 52}, "shows_crystalline_order": false, "formation_energy_ev_per_atom": 0.045, "r2scan_gap_ev": 0.629, "r2scan_gap_without_tail_states_ev": 0.889, "hse06_gap_ev": 0.854, "hse06_gap_without_tail_states_ev": 1.187, "relaxation": {"converged": true, "steps": 17, "energy_change_ev": -3.038, "largest_force_left_ev_per_angstrom": 0.038}, "structure_from_the_learned_potential": {"cubic_cell_side_angstrom": 13.867, "positions_angstrom": {"Ge": [[3.426, 11.805, 6.343], [0.311, 8.891, 12.996], [7.427, 5.323, 10.449], [6.554, 1.629, 11.378], [13.382, 1.558, 10.769], [10.368, 9.438, 5.361], [5.469, 4.104, 0.224], [6.423, 12.855, 0.736], [3.893, 13.711, 4.786], [4.852, 10.844, 9.158], [12.78, 1.358, 3.762], [11.474, 5.215, 10.291], [11.64, 1.942, 6.935], [9.656, 6.598, 3.349], [11.738, 8.992, 1.624], [1.563, 8.458, 7.653], [8.436, 3.565, 8.709], [1.14, 1.202, 7.206]], "Sb": [[5.636, 1.273, 7.715], [13.159, 4.821, 2.548], [3.713, 6.243, 9.666], [3.968, 10.289, 13.228], [2.548, 7.65, 2.634], [0.231, 11.741, 10.404], [9.964, 5.632, 13.737], [12.576, 12.642, 0.194]], "Te": [[8.769, 11.768, 13.779], [8.861, 7.915, 1.196], [12.907, 8.414, 8.432], [2.515, 6.105, 7.097], [8.37, 10.286, 3.898], [5.803, 6.225, 12.613], [13.741, 6.579, 10.358], [0.936, 13.75, 12.38], [6.835, 1.073, 2.281], [10.366, 1.108, 4.715], [1.587, 10.088, 5.606], [9.588, 6.98, 10.969], [12.306, 13.624, 9.214], [10.396, 11.593, 2.429], [6.233, 6.927, 8.691], [13.187, 2.239, 1.343], [0.3, 13.038, 4.125], [6.994, 11.849, 10.688], [10.236, 0.281, 13.169], [11.978, 10.639, 12.081], [12.004, 7.751, 4.09], [3.46, 2.186, 5.986], [10.807, 4.443, 7.812], [6.392, 9.348, 12.104], [1.185, 2.925, 9.336], [7.694, 2.881, 13.367], [0.408, 10.238, 1.482], [11.532, 3.117, 11.884], [5.831, 4.685, 2.779], [4.99, 13.555, 12.441], [9.975, 4.151, 2.53], [6.509, 13.505, 4.61], [9.15, 10.463, 9.314], [9.345, 7.933, 7.243], [2.824, 7.58, 13.644], [2.16, 4.896, 2.858], [5.157, 10.834, 1.879], [13.699, 3.125, 5.52], [4.903, 3.011, 9.877], [2.848, 9.084, 9.968], [3.094, 12.863, 8.759], [5.599, 10.39, 6.673], [2.484, 13.814, 2.607], [9.359, 12.286, 7.262], [1.683, 4.473, 12.287], [7.905, 6.569, 5.289], [7.145, 3.311, 6.45], [3.305, 2.674, 13.572], [12.736, 6.613, 0.165], [11.809, 11.373, 6.297], [8.491, 1.082, 9.684], [5.378, 7.436, 2.769]]}}, "structure_relaxed_by_dft": {"cubic_cell_side_angstrom": 13.867, "positions_angstrom": {"Ge": [[3.279, 11.827, 6.441], [0.422, 8.807, 13.027], [7.357, 5.125, 10.354], [6.583, 1.583, 11.583], [13.43, 1.661, 10.392], [10.017, 9.509, 5.328], [5.489, 4.248, 0.167], [6.505, 12.821, 0.909], [3.791, 13.763, 4.902], [5.224, 10.333, 8.932], [12.682, 1.533, 3.728], [11.505, 5.232, 9.901], [11.661, 2.218, 7.117], [9.524, 6.601, 3.353], [11.706, 9.11, 1.685], [1.388, 8.627, 7.594], [8.826, 3.368, 8.731], [1.336, 1.148, 7.174]], "Sb": [[5.985, 0.971, 7.968], [13.268, 5.079, 2.511], [3.429, 6.081, 9.448], [3.992, 10.206, 13.347], [2.608, 7.487, 2.876], [0.182, 11.805, 10.639], [9.989, 5.622, 13.709], [12.775, 12.477, 0.553]], "Te": [[9.003, 11.956, 13.794], [8.812, 7.914, 1.159], [12.827, 8.69, 8.571], [2.356, 6.405, 6.73], [8.172, 10.108, 3.655], [5.663, 6.179, 12.269], [13.639, 6.683, 10.319], [0.927, 0.231, 12.129], [6.654, 1.041, 2.488], [10.356, 1.327, 4.895], [1.12, 10.499, 5.803], [9.567, 6.827, 10.739], [12.488, 13.538, 8.961], [10.723, 11.62, 2.421], [6.029, 6.532, 8.507], [13.23, 2.503, 1.327], [0.174, 13.164, 3.608], [7.293, 11.873, 10.941], [10.399, 0.433, 13.53], [11.926, 10.676, 12.31], [11.765, 7.804, 4.22], [3.757, 2.133, 6.27], [10.809, 4.888, 7.377], [6.414, 9.339, 12.211], [1.043, 3.185, 8.926], [7.695, 2.884, 13.554], [0.504, 10.082, 1.542], [11.455, 3.093, 11.43], [5.827, 4.734, 2.767], [5.108, 13.472, 12.64], [10.021, 4.259, 2.485], [6.302, 13.142, 4.61], [9.438, 10.73, 9.417], [8.747, 8.345, 7.277], [2.94, 7.539, 13.83], [2.285, 4.75, 2.796], [5.039, 10.922, 2.025], [13.828, 2.976, 5.623], [4.695, 2.488, 10.027], [2.876, 8.942, 9.769], [3.38, 12.494, 8.945], [5.292, 10.237, 6.192], [2.528, 0.454, 2.68], [9.153, 12.435, 7.206], [1.562, 4.522, 12.707], [7.988, 6.33, 5.409], [7.504, 2.865, 6.533], [3.466, 2.69, 13.423], [12.887, 6.403, 13.826], [11.585, 11.393, 6.296], [8.444, 0.702, 9.975], [5.449, 7.445, 2.811]]}}, "run_times": ["a learned potential's quench at 0.5 K/ps in LAMMPS, 4 melts to a run, 4 runs (400 atoms): 5,289 to 6,780 s each on 4 vCPUs (AMD EPYC).", "a learned potential's quench of 6 small cells in LAMMPS (77 atoms): 188 s on 4 vCPUs (AMD EPYC).", "r²SCAN-D3 relaxation, 6 runs (77 to 81 atoms): 113 to 699 s each on 16 vCPUs (AMD EPYC, Intel Xeon).", "r²SCAN-D3 single point, 6 runs (77 to 81 atoms): 9 to 41 s each on 16 vCPUs (AMD EPYC, Intel Xeon).", "HSE06 single point, 6 runs (77 to 81 atoms): 31 to 55 s each on 16 vCPUs (AMD EPYC, Intel Xeon)."]}